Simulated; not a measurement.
{"material": "Fd-3m Ge(100) on P-4m2 CdZnTe₂(001) [zincblende (100)]", "family": "junctions of semiconductors and insulators", "design": {"substrate": "CdZnTe2", "film": "Ge", "fit": 1}, "method": "One abrupt interface between two stoichiometric slabs in vacuum, at 0 K, with the film strained to the substrate. Indices are on the axes of each space group's standard setting. Each crystal was relaxed beforehand in r²SCAN+rVV10 in VASP. The learned potential PET-MAD ranked its faces and endings, and with D3 chose the arrangement, and but for magnetic metals and some other magnets set the film's thinning and inner displacements and each slab's far face, which DFT holds as they are. r²SCAN+rVV10 in our DFT code (PAW, 480 eV, dipole correction) relaxed up to 6 Å on each side of the interface, and the same atoms of each slab alone, for up to three pairs of endings. The values are those of the pair with the highest work of separation less the cost of its two cuts, which is the potential's less what the bare slabs gain in DFT. Band edges are those of the unstrained bulk crystals in HSE06, plus any spin–orbit shift from r²SCAN in VASP, lined up by the atoms' potentials in each slab's middle, and followed to the interface along any field there.", "check_against_measurements": {"summary": "The valence offsets were compared with published measurements on 103 pairs, whatever face was measured, and the conduction offsets on 40, many of them derived from measured gaps. They were 0.91 and 0.93 eV off (root mean square). Half of the valence offsets were within 0.38 eV, but 19 missed by over 1 eV, and the worst by 3.9 eV. Sorted afterwards, those with a face that is said to be made neutral by a partly filled plane, or with a warning of a field, did no better than predicting no change, and those with a gap of over 6 eV were about 1.2 eV off. The work and the dipole are unchecked. About a fifth of the library was added after this comparison: most of its magnets, ordered alloys and semimetals, every crystal of over 24 atoms, and those with Pr, Nd or a noble gas.", "properties": {"valence offset": {"bar": "missed, with a mean error in a change of 0.92 eV, against a bar of 0.35 and 1.76 for predicting no change", "least_change_taken_as_resolved": "0.95 eV"}, "conduction offset": {"bar": "missed, with a mean error in a change of 0.70 eV, against a bar of 0.35 and 1.42 for predicting no change", "least_change_taken_as_resolved": "0.95 eV"}}}, "warnings": ["Under this face, CdZnTe₂'s ordered cell has planes with unlike shares of Cd and Zn, where a random alloy's are alike. So its bare levels and the values belong to this ordering and ending, and needn't be the alloy's.", "CdZnTe₂ is a small ordered cell, which stands for a crystal whose mixed atoms are usually disordered. Its gap and band edges may differ from a random one's by a few tenths of an eV.", "Nothing tests how far the two crystals would react in time, or whether this interface could be grown. Other faces, endings or oxygen contents can give very different values."], "caution": "Some of these results are doubtful; see the notes after them.", "substrate": {"formula": "CdZnTe2", "space_group": "P-4m2", "lattice_lengths_A": [4.431, 4.431, 6.381], "face": "(001)", "cells_in_the_ending": 2, "outer_planes_before_relaxing": "Zn, Te₂ at 1.5 Å", "on_the_relaxed_bare_face": "each element's outermost atom lies at a depth of 0.0 Å for Zn, 0.0 Å for Te and 1.8 Å for Cd", "hse06_gap_eV": 1.53, "r2scan_rvv10_gap_without_spin_orbit_coupling_eV": 1.36, "spin_orbit_coupling_included": true, "bare_ionisation_energy_eV": 5.2, "bare_electron_affinity_eV": 3.67}, "film": {"formula": "Ge", "space_group": "Fd-3m", "lattice_lengths_A": [5.658, 5.658, 5.658], "face": "(100)", "cells_in_the_ending": 1, "outer_planes_before_relaxing": "Ge, Ge at 1.4 Å, Ge at 2.8 Å", "note": "The lattice lengths are the unstrained crystal's, and the bare levels the strained film's.", "hse06_gap_eV": 0.67, "r2scan_rvv10_gap_without_spin_orbit_coupling_eV": 0.44, "spin_orbit_coupling_included": true, "bare_ionisation_energy_eV": 4.44, "bare_electron_affinity_eV": 3.77}, "fit": "5 cells of Ge(100) on 4 of CdZnTe₂(001), with [031] along [010], in 78.5 Å² and 154 atoms; the film is strained by −0.9% and −0.9% in the plane and +1.0% along its normal", "values": {"valence_offset_eV": 1.01, "conduction_offset_eV": 0.15, "work_of_separation_J_per_m2": 0.92, "shortest_distance_across_A": 2.38, "interface_dipole_eV": 0.25, "alignment": "staggered (type II), with the lower conduction edge in CdZnTe₂ and the higher valence edge in Ge"}, "standard_errors": {}, "definitions": {"valence_offset_eV": "The film's valence edge less the substrate's.", "conduction_offset_eV": "The film's conduction edge less the substrate's.", "work_of_separation_J_per_m2": "The energy to part the interface into two relaxed slabs, with the film still strained.", "shortest_distance_across_A": "The shortest distance between an atom of the substrate and one of the film.", "interface_dipole_eV": "How far joining raises the film's levels against the substrate's, from where a common vacuum level puts them."}, "search": ["the learned potential PET-MAD, with D3's dispersion, relaxed 32 placings, and has a work of separation of 0.92 J/m² for this one", "CdZnTe₂(001) is made neutral by a partly filled outer plane, and ends, before relaxing and in 2 cells of its face, in Zn, Te₂ at 1.5 Å", "Ge ends, before relaxing and in one cell of its face, in Ge, Ge at 1.4 Å, Ge at 2.8 Å", "CdZnTe₂'s indices are on its ordered cell's axes, and its (001) is the (100) face of its parent zincblende", "the far face of Ge, away from the interface, is capped with hydrogen, which the count of atoms includes"], "other_endings": [], "bonding": "shortest distance across 2.38 Å (Ge–Zn, the film's atom first); contacts within 1.17 times their covalent radii and 0.7 Å of both atoms' shortest: Ge–Zn 3.8 per nm² at 2.38–2.57 Å, Ge–Te 3.8 per nm² at 2.79–2.84 Å", "structure": {"cell_A": [[0.0, 8.861, 0.0], [-8.861, 0.0, 0.0], [0.0, 0.0, 60.48]], "symbols": "Zn Te Te Cd Cd Te Te Zn Zn Te Te Cd Cd Te Te Zn Zn Te Te Cd Cd Te Te Zn Zn Te Te Cd Cd Te Te Zn Zn Te Te Cd Cd Te Te Zn Zn Te Te Cd Cd Te Te Zn Zn Te Te Cd Cd Te Te Zn Zn Te Te Cd Cd Te Te Zn Ge Ge Ge Ge Ge Ge Ge Ge Ge Ge Ge Ge Ge Ge Ge Ge H H Ge Ge Ge Ge Ge Ge Ge Ge Ge Ge Ge Ge Ge Ge Ge Ge H H Ge Ge Ge Ge Ge Ge Ge Ge Ge Ge Ge Ge Ge Ge Ge Ge H H Ge Ge Ge Ge Ge Ge Ge Ge Ge Ge Ge Ge Ge Ge Ge Ge H H Ge Ge Ge Ge Ge Ge Ge Ge Ge Ge Ge Ge Ge Ge Ge Ge H H", "substrate_atoms": 64, "positions_from_the_learned_potential_A": [[-6.64, 2.22, 6.52], [-6.64, 4.67, 6.53], [-2.21, 4.21, 6.52], [-8.85, 8.86, 8.3], [-8.85, 4.43, 8.31], [-0.01, 6.64, 10.05], [-8.85, 2.21, 10.05], [-6.65, 2.22, 11.5], [-6.65, 6.65, 11.5], [-6.65, 4.43, 12.96], [-2.22, 4.43, 12.96], [0.0, 0.0, 14.69], [0.0, 4.43, 14.69], [0.0, 6.65, 16.42], [0.0, 2.22, 16.42], [-6.65, 2.22, 17.88], [-6.65, 6.65, 17.88], [-6.65, 4.43, 19.34], [-2.22, 4.43, 19.34], [0.0, 0.0, 21.07], [0.0, 4.43, 21.07], [0.0, 6.65, 22.8], [0.0, 2.22, 22.8], [-6.65, 2.22, 24.26], [-6.65, 6.65, 24.26], [-6.67, 4.46, 25.68], [-2.2, 4.43, 25.73], [-8.81, 0.28, 27.61], [-8.82, 4.61, 27.42], [-0.05, 6.83, 29.31], [-0.11, 2.56, 29.33], [-6.45, 7.4, 29.92], [-2.21, 6.65, 6.52], [-2.21, 0.24, 6.53], [-6.64, 8.64, 6.52], [-4.42, 4.43, 8.3], [-4.42, 8.86, 8.31], [-4.44, 2.21, 10.05], [-4.42, 6.64, 10.05], [-2.22, 6.65, 11.5], [-2.22, 2.22, 11.5], [-2.22, 0.0, 12.96], [-6.65, 0.0, 12.96], [-4.43, 4.43, 14.69], [-4.43, 0.0, 14.69], [-4.43, 2.22, 16.42], [-4.43, 6.65, 16.42], [-2.22, 6.65, 17.88], [-2.22, 2.22, 17.88], [-2.22, 0.0, 19.34], [-6.65, 0.0, 19.34], [-4.43, 4.43, 21.07], [-4.43, 0.0, 21.07], [-4.43, 2.22, 22.8], [-4.43, 6.65, 22.8], [-2.22, 6.65, 24.26], [-2.22, 2.22, 24.26], [-2.09, 8.86, 25.75], [-6.68, 8.83, 25.76], [-4.46, 4.27, 27.38], [-4.33, 8.79, 27.34], [-4.92, 2.04, 28.95], [-4.2, 6.36, 29.28], [-2.71, 2.52, 30.2], [-5.11, 6.64, 53.01], [-6.88, 5.75, 51.62], [-6.0, 3.97, 50.2], [-4.23, 4.86, 48.76], [-5.12, 6.63, 47.34], [-3.35, 7.52, 45.91], [-2.46, 5.75, 44.48], [-4.23, 4.86, 43.05], [-5.12, 6.63, 41.62], [-6.89, 5.75, 40.19], [-6.01, 3.97, 38.77], [-4.23, 4.86, 37.34], [-5.2, 6.57, 35.89], [-6.89, 5.71, 34.31], [-5.9, 3.99, 32.75], [-3.8, 4.52, 31.36], [-4.59, 5.58, 53.96], [-5.65, 7.7, 53.94], [-1.57, 8.41, 53.01], [-3.34, 7.52, 51.62], [-2.46, 5.75, 50.2], [-0.69, 6.63, 48.76], [-1.58, 8.41, 47.34], [-8.66, 0.43, 45.91], [-7.78, 7.52, 44.48], [-0.69, 6.63, 43.05], [-1.58, 8.41, 41.62], [-3.35, 7.52, 40.19], [-2.46, 5.75, 38.77], [-0.69, 6.63, 37.34], [-1.66, 8.37, 35.95], [-3.45, 7.47, 34.5], [-2.48, 5.81, 32.97], [-1.0, 7.45, 31.84], [-1.05, 7.35, 53.96], [-2.11, 0.61, 53.94], [-3.34, 3.1, 53.01], [-5.11, 2.2, 51.62], [-4.23, 0.43, 50.2], [-2.46, 1.32, 48.76], [-3.35, 3.09, 47.34], [-1.58, 3.97, 45.91], [-0.69, 2.2, 44.48], [-2.46, 1.32, 43.05], [-3.35, 3.09, 41.62], [-5.12, 2.2, 40.19], [-4.23, 0.43, 38.77], [-2.46, 1.32, 37.34], [-3.29, 3.13, 35.88], [-5.07, 2.3, 34.42], [-4.26, 0.42, 33.07], [-2.23, 0.81, 31.79], [-2.82, 2.04, 53.96], [-3.88, 4.16, 53.94], [-8.66, 4.87, 53.01], [-1.57, 3.97, 51.62], [-0.68, 2.2, 50.2], [-7.77, 3.09, 48.76], [-8.66, 4.86, 47.34], [-6.89, 5.75, 45.91], [-6.01, 3.97, 44.48], [-7.78, 3.09, 43.05], [-8.66, 4.86, 41.62], [-1.58, 3.97, 40.19], [-0.69, 2.2, 38.77], [-7.78, 3.09, 37.34], [-8.62, 4.87, 35.86], [-1.53, 4.03, 34.4], [-0.67, 2.07, 33.2], [-7.54, 2.34, 31.75], [-8.14, 3.81, 53.96], [-0.34, 5.93, 53.94], [-6.89, 1.32, 53.01], [-8.66, 0.43, 51.62], [-7.77, 7.52, 50.2], [-6.0, 8.41, 48.76], [-6.89, 1.32, 47.34], [-5.12, 2.2, 45.91], [-4.23, 0.43, 44.48], [-6.01, 8.41, 43.05], [-6.89, 1.32, 41.62], [-8.66, 0.43, 40.19], [-7.78, 7.52, 38.77], [-6.01, 8.41, 37.34], [-6.8, 1.37, 35.94], [-8.65, 0.43, 34.73], [-7.78, 7.69, 33.15], [-6.29, 0.12, 31.69], [-6.36, 0.26, 53.96], [-7.43, 2.39, 53.94]], "relaxed_positions_A": [[-6.64, 2.22, 6.52], [-6.64, 4.67, 6.53], [-2.21, 4.21, 6.52], [-8.85, 8.86, 8.3], [-8.85, 4.43, 8.31], [-0.01, 6.64, 10.05], [-8.85, 2.21, 10.05], [-6.65, 2.22, 11.5], [-6.65, 6.65, 11.5], [-6.65, 4.43, 12.96], [-2.22, 4.43, 12.96], [0.0, 0.0, 14.69], [0.0, 4.43, 14.69], [0.0, 6.65, 16.42], [0.0, 2.22, 16.42], [-6.65, 2.22, 17.88], [-6.65, 6.65, 17.88], [-6.65, 4.43, 19.34], [-2.22, 4.43, 19.34], [0.0, 0.0, 21.07], [0.0, 4.43, 21.07], [0.0, 6.65, 22.8], [0.0, 2.22, 22.8], [-6.65, 2.22, 24.26], [-6.65, 6.65, 24.26], [-6.66, 4.46, 25.68], [-2.19, 4.44, 25.73], [-8.82, 0.28, 27.64], [-8.82, 4.62, 27.44], [-0.05, 6.84, 29.31], [-0.08, 2.57, 29.32], [-6.44, 7.43, 29.9], [-2.21, 6.65, 6.52], [-2.21, 0.24, 6.53], [-6.64, 8.64, 6.52], [-4.42, 4.43, 8.3], [-4.42, 8.86, 8.31], [-4.44, 2.21, 10.05], [-4.42, 6.64, 10.05], [-2.22, 6.65, 11.5], [-2.22, 2.22, 11.5], [-2.22, 0.0, 12.96], [-6.65, 0.0, 12.96], [-4.43, 4.43, 14.69], [-4.43, 0.0, 14.69], [-4.43, 2.22, 16.42], [-4.43, 6.65, 16.42], [-2.22, 6.65, 17.88], [-2.22, 2.22, 17.88], [-2.22, 0.0, 19.34], [-6.65, 0.0, 19.34], [-4.43, 4.43, 21.07], [-4.43, 0.0, 21.07], [-4.43, 2.22, 22.8], [-4.43, 6.65, 22.8], [-2.22, 6.65, 24.26], [-2.22, 2.22, 24.26], [-2.09, 8.86, 25.74], [-6.69, 8.83, 25.75], [-4.46, 4.28, 27.39], [-4.34, 8.78, 27.35], [-4.92, 2.05, 28.94], [-4.18, 6.36, 29.28], [-2.69, 2.52, 30.18], [-5.11, 6.64, 52.98], [-6.88, 5.75, 51.59], [-5.99, 3.98, 50.17], [-4.22, 4.87, 48.73], [-5.11, 6.64, 47.3], [-3.34, 7.52, 45.88], [-2.46, 5.75, 44.45], [-4.23, 4.86, 43.02], [-5.11, 6.64, 41.59], [-6.89, 5.75, 40.16], [-6.0, 3.98, 38.74], [-4.23, 4.86, 37.31], [-5.19, 6.57, 35.88], [-6.9, 5.7, 34.3], [-5.9, 3.98, 32.75], [-3.8, 4.49, 31.39], [-4.58, 5.58, 53.93], [-5.65, 7.71, 53.91], [-1.56, 8.41, 52.98], [-3.33, 7.52, 51.59], [-2.45, 5.75, 50.17], [-0.68, 6.64, 48.73], [-1.57, 8.41, 47.3], [-8.66, 0.43, 45.88], [-7.77, 7.52, 44.45], [-0.68, 6.64, 43.02], [-1.57, 8.41, 41.59], [-3.34, 7.52, 40.16], [-2.46, 5.75, 38.74], [-0.68, 6.64, 37.31], [-1.65, 8.37, 35.92], [-3.45, 7.48, 34.49], [-2.48, 5.82, 32.97], [-1.0, 7.46, 31.86], [-1.04, 7.36, 53.93], [-2.1, 0.62, 53.91], [-3.34, 3.1, 52.98], [-5.11, 2.21, 51.59], [-4.22, 0.43, 50.17], [-2.45, 1.32, 48.73], [-3.34, 3.09, 47.3], [-1.57, 3.98, 45.88], [-0.68, 2.21, 44.45], [-2.46, 1.32, 43.02], [-3.34, 3.09, 41.59], [-5.11, 2.21, 40.16], [-4.23, 0.43, 38.74], [-2.46, 1.32, 37.31], [-3.3, 3.14, 35.86], [-5.06, 2.29, 34.41], [-4.26, 0.42, 33.08], [-2.25, 0.8, 31.78], [-2.81, 2.04, 53.93], [-3.88, 4.16, 53.91], [-8.65, 4.87, 52.98], [-1.56, 3.98, 51.59], [-0.68, 2.2, 50.17], [-7.77, 3.09, 48.73], [-8.66, 4.86, 47.3], [-6.89, 5.75, 45.88], [-6.0, 3.98, 44.45], [-7.77, 3.09, 43.02], [-8.66, 4.86, 41.59], [-1.57, 3.98, 40.16], [-0.68, 2.21, 38.74], [-7.77, 3.09, 37.31], [-8.63, 4.87, 35.84], [-1.53, 4.03, 34.39], [-0.7, 2.06, 33.18], [-7.54, 2.31, 31.78], [-8.13, 3.81, 53.93], [-0.33, 5.93, 53.91], [-6.88, 1.33, 52.98], [-8.65, 0.43, 51.59], [-7.77, 7.52, 50.17], [-6.0, 8.41, 48.73], [-6.89, 1.32, 47.3], [-5.11, 2.21, 45.88], [-4.23, 0.43, 44.45], [-6.0, 8.41, 43.02], [-6.89, 1.32, 41.59], [-8.66, 0.43, 40.16], [-7.77, 7.52, 38.74], [-6.0, 8.41, 37.31], [-6.8, 1.37, 35.92], [-8.65, 0.44, 34.7], [-7.77, 7.68, 33.14], [-6.28, 0.12, 31.7], [-6.36, 0.27, 53.93], [-7.42, 2.39, 53.91]], "largest_force_eV_per_A": 0.027}, "notes_on_the_results": {"known_limit": "Our DFT code often warns that a k-mesh, which is shifted off Γ, lacks the crystal's symmetry. For 107 bulk crystals with that warning, the HSE06 gaps were within 0.1 eV of VASP's. Its effect on the slabs is untested. ", "warnings": ["CdZnTe₂'s bare levels, and so the dipole, are those of its partly filled plane, and may be far from a real surface's. So may the line-up, where the crystals hardly bond.", "Alone, the slab of CdZnTe₂ has rearranged, moving an atom of Zn by 1.4 Å. Its bare levels are that slab's, and the work is measured against it.", "Alone, the slab of Ge has rearranged, moving an atom of Ge by 1.2 Å, much as in the joined cell. Its bare levels are that slab's, and the work is measured against it."]}, "run_times": ["structure search with the learned potential PET-MAD and D3 (154 atoms): 381 s on 16 vCPUs (AMD EPYC).", "r²SCAN+rVV10 potentials and edges of a bulk crystal in our DFT code, 2 runs (2 to 4 atoms): 3 to 5 s each on 16 vCPUs (AMD EPYC).", "HSE06 band edges of a bulk crystal in our DFT code, 2 runs (2 to 4 atoms): 4 to 8 s each on 16 vCPUs (AMD EPYC).", "r²SCAN+rVV10 relaxation of a slab in our DFT code, 3 runs (64 to 154 atoms): 161 to 503 s each on 16 vCPUs (Intel Xeon).", "r²SCAN+rVV10 single point of a slab in our DFT code (154 atoms): 395 s on 60 vCPUs (Intel Xeon).", "r²SCAN+rVV10 single point of a slab in our DFT code, 2 runs (64 to 90 atoms): 116 to 178 s each on 16 vCPUs (AMD EPYC, Intel Xeon)."]}